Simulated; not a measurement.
{"formula": "Ba4Pt3Cu", "space_group": "Pmm2", "property": "orbital make-up of the electronic states", "method": {"name": "r²SCAN, with Löwdin's projections of the states", "program": "our DFT code", "known_error": "In our tests on 61 crystals, our DFT code and VASP agreed within 0.05 eV on a centre and 1 point on a share nine times in ten, but another choice of orbitals often changes a share by 10 to 60% of itself, and typically moves a centre by 0.1 eV, or by 0.3 for an early metal's d and 0.7 for a metal's p."}, "notes": ["Our DFT code projects the states on free atoms' orbitals, made orthogonal by Löwdin's method, and our own script averages over energy, so counts and shares are approximate.", "A shell's centre is the mean energy of the middle 80% of its filled states, over all its element's atoms, and its marks are the means around their 10% and 90% points. Its count includes its share of the bonds, so a formally empty shell has one too.", "Energies are from the Fermi level, and states are counted down to −12 eV, or −17 for Ba 5p. A shell may have gaps between its marks, so its centre is a mean and needn't be a level. Weight in a distant band can pull a mark far out, and the centre too.", "Densities of states are of both spins, and are converged to about 5%, except beside narrow peaks and in dips. Those at the Fermi level are averaged over about 0.1 eV, so beside a steep edge they take in its tail.", "The rest of the states lies in shells that aren't named, such as most elements' outer s, or in no orbital, as between the atoms. Most metals' empty p shells aren't projected on, so their neighbours' counts and shares take in part of that weight.", "The empty d shell of Ba is projected on for the shares, and not for the counts.", "The d shell of Ba is wide enough to take in part of the neighbours' states, so its weight at the Fermi level can be too high.", "These states are calculated without spin–orbit coupling, which would split Ba 5p and Pt 5d."], "structure": {"cell": {"a": 4.433, "b": 4.637, "c": 11.757}, "sites": [["Ba", "1a", 0, 0, 0], ["Ba", "1b", 0, 0.5, 0.2874], ["Ba", "1c", 0.5, 0, 0.503], ["Ba", "1d", 0.5, 0.5, 0.7696], ["Pt", "1a", 0, 0, 0.7187], ["Pt", "1b", 0, 0.5, 0.5619], ["Pt", "1c", 0.5, 0, 0.1959], ["Cu", "1d", 0.5, 0.5, 0.0935]], "relaxed_in": "r²SCAN", "starting_structure": "a guess, made by putting other elements into a known structure and scaling its cell"}, "values": {"filled_shells": {"Ba 5p": {"electrons_per_atom": 6.0, "centre_eV": -13.95, "lower_mark_eV": -14.3, "upper_mark_eV": -13.6}, "Pt 5d": {"electrons_per_atom": 9.5, "centre_eV": -2.7, "lower_mark_eV": -3.6, "upper_mark_eV": -1.7}, "Cu 3d": {"electrons_per_atom": 9.9, "centre_eV": -2.81, "lower_mark_eV": -3.6, "upper_mark_eV": -2.0}}, "states_at_the_fermi_level_per_eV_per_atom": 0.32, "mean_states_per_eV_per_atom_in_ranges_from_the_fermi_level": {"−1.5 to 0 eV": 0.44, "−0.3 to 0 eV": 0.26, "0 to 0.3 eV": 0.49, "0 to 1.5 eV": 0.77}, "shares_at_the_fermi_level_percent": {"Ba 5d": 52, "Pt 5d": 8, "Cu 3d": 2, "the rest": 38}, "states_at_the_fermi_level_per_eV_per_atom_of_its_element": {"Ba 5d": 0.33, "Pt 5d": 0.07, "Cu 3d": 0.041}}, "ground_state": {"method": "r²SCAN", "program": "our DFT code", "energy_above_hull_meV_per_atom": 45, "magnetic_order": "none"}, "notes_on_the_results": {"notes": ["Within 1.5 eV of the Fermi level the density of states, per eV and atom and averaged over about 0.1 eV, is highest (1.28) at the upper end of that range. Within 1.5 eV of the Fermi level it is lowest (0.062) at −0.65 eV."]}, "run_times": {"this_property": ["Our DFT code, r²SCAN single point with density of states, 2 runs (8 atoms, 192 k-points, 1,260-point k-mesh for the density of states): 49 to 55 s each on 16 vCPUs (AMD EPYC).", "Of these, the runs added for the analysis of the shells (methods run: r²SCAN) used 15 vCPU-minutes.", "Of these, the runs added for the analysis of the Fermi level (methods run: r²SCAN) used 13 vCPU-minutes.", "A calculation may also rest on runs that weren't added for it."]}}